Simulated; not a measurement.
{"formula": "CrTa4S8", "space_group": "P6_3/mmc", "property": "altermagnetism and spin splitting", "method": {"name": "r²SCAN", "program": "dft", "known_error": "Its classing of a given order agreed with a second analysis for all 137 antiferromagnets in our tests, so it is as sure as the calculated order and structure."}, "notes": ["The values leave out spin–orbit coupling.", "The remaining notes are on the crystal's structure and ground state.", "Without a U, r²SCAN can turn an insulating sulfide or selenide with moments into a metal, as r²SCAN did GaV₄S₈ in our tests, though most such metals had no gap in HSE06 either.", "r²SCAN can give a metal moments that are too large, or that the real one lacks, and can choose the wrong order."], "structure": {"cell": {"a": 6.644, "c": 12.163}, "sites": [["Cr", "2a", 0, 0, 0], ["Ta", "2b", 0, 0, 0.25], ["Ta", "6h", 0.4936, 0.9872, 0.25], ["S", "4f", "1/3", "2/3", 0.1186], ["S", "12k", 0.1668, 0.3336, 0.6221]], "relaxed_in": "r²SCAN", "starting_structure": "a guess, made by putting other elements into another crystal's structure, and relaxing or resizing it with learned potentials"}, "values": {"is_altermagnet": false, "largest_spin_moment_within_a_sphere_μB": 2.75, "best_other_order_less_best_altermagnet_meV_per_magnetic_atom": -97}, "ground_state": {"method": "r²SCAN", "program": "dft", "energy_above_hull_meV_per_atom": 0, "magnetic_order": "antiferromagnetic"}, "notes_on_the_results": {"notes": ["In the calculated order, spins are parallel out to 6.08 Å, and opposed in 2/3 of the Cr–Cr pairs at 6.64 Å and in 2/3 at 9.01 Å. The real crystal's pattern can be another.", "It isn't an altermagnet, since a translation takes one spin's atoms to the other's, which makes the two spins' bands the same at every k-point. Of the orders that were searched, the best altermagnet lies 97 meV per Cr higher. That compares the best order of each sort on the structure and k-points of the search's rougher runs, and so leaves out what each gains by relaxing."]}}